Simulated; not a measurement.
{"formula": "AlPSe4", "space_group": "I222", "property": "orbital make-up of the electronic states", "method": {"name": "r²SCAN+rVV10, with Löwdin's projections of the states", "program": "our DFT code", "known_error": "In our tests on 61 crystals, our DFT code and VASP agreed within 0.05 eV on a centre and 1 point on a share nine times in ten, but another choice of orbitals often changes a share by 10 to 60% of itself, and typically moves a centre by 0.1 eV, or by 0.3 for an early metal's d and 0.7 for a metal's p."}, "notes": ["Our DFT code projects the states on free atoms' orbitals, made orthogonal by Löwdin's method, and our own script averages over energy, so counts and shares are approximate.", "A shell's centre is the mean energy of the middle 80% of its filled states, over all its element's atoms, and its marks are the means around their 10% and 90% points. Its count includes its share of the bonds, so a formally empty shell has one too.", "Energies are from the valence-band top, and states are counted down to −17 eV. A shell may have gaps between its marks, so its centre is a mean and needn't be a level. Weight in a distant band can pull a mark far out, and the centre too.", "The shares of the highest filled and the lowest empty state are means over any states that are degenerate with them. Those within 0.3 eV can differ, since a flatter band nearby can outweigh that state.", "The rest of the states lies in shells that aren't named, such as most elements' outer s, or in no orbital, as between the atoms.", "These states are calculated without spin–orbit coupling, which would split Se 4p.", "The remaining notes are on the crystal's structure and ground state.", "The gap in r²SCAN+rVV10 is typically 20 to 30% too narrow, by our tests."], "caution": "The crystal's structure or ground state is in some doubt; see the notes after the results.", "structure": {"cell": {"a": 5.965, "b": 6.012, "c": 9.348}, "sites": [["Al", "2a", 0, 0, 0], ["P", "2b", 0.5, 0, 0], ["Se", "8k", 0.2274, 0.287, 0.371]], "relaxed_in": "r²SCAN+rVV10", "starting_structure": "a guess, made by putting other elements into another crystal's structure, and relaxing or resizing it with learned potentials"}, "values": {"filled_shells": {"Al 3p": {"electrons_per_atom": 1.6, "centre_eV": null, "lower_mark_eV": null, "upper_mark_eV": -1.6}, "P 3p": {"electrons_per_atom": 2.9, "centre_eV": null, "lower_mark_eV": null, "upper_mark_eV": -3.8}, "Se 4p": {"electrons_per_atom": 4.4, "centre_eV": -2.39, "lower_mark_eV": -5.6, "upper_mark_eV": -0.6}}, "shares_within_0.3_eV_of_the_valence_band_top_percent": {"Se 4p": 98, "the rest": 1}, "shares_within_0.3_eV_of_the_conduction_band_bottom_percent": {"Se 4p": 60, "Al 3p": 3, "P 3p": 1, "the rest": 36}, "shares_of_the_highest_filled_state_percent": {"Se 4p": 99, "the rest": 1}, "shares_of_the_lowest_empty_state_percent": {"Se 4p": 63, "the rest": 37}}, "ground_state": {"method": "r²SCAN+rVV10", "program": "our DFT code", "energy_above_hull_meV_per_atom": 18, "magnetic_order": "none"}, "notes_on_the_results": {"notes": ["Part of Al 3p lies far down, among the s bands, which pull its lower mark down to −14.2 eV, and can pull its centre too, which comes out at −6.08 eV, so neither is given as a value.", "Part of P 3p lies far down, among the s bands, which pull its lower mark down to −13.1 eV, and can pull its centre too, which comes out at −6.52 eV, so neither is given as a value.", "The remaining notes are on the crystal's structure and ground state.", "The crystal lies 18 meV per atom above another structure of this formula, one built by analogy with a form of AlPS₄, in space group P-42c."]}, "run_times": {"this_property": ["Our DFT code, r²SCAN+rVV10 single point with density of states (6 atoms, 6×6×6 k-mesh, 12×12×12 k-mesh for the density of states): 23 s on 16 vCPUs (AMD EPYC)."]}}